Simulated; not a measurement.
{"formula": "Sc2AuGa3", "space_group": "Pmm2", "property": "magnetic ground state among collinear orders", "method": {"name": "r²SCAN", "program": "dft", "known_error": "On metals with no moment on V to Ni or in an f shell in our tests, it told rightly whether a magnet has a net moment or is an antiferromagnet in 4 of 7, gave moments to 7 of 18 that have no magnetic order, and made weak magnets' moments several times too large. Its competing phases and elements may have used any of our builds. Put on one zero, their energies agreed within 0.13 meV per atom in nine of ten, but about one magnetic run in fifty ended in another state."}, "notes": ["The moments are spins alone, and a site's is that within a sphere whose radius is about 0.4 of its atom's shortest bond.", "A label such as Sc2 counts that element's sites, in the structure's order.", "The values leave out spin–orbit coupling.", "This is the lowest state found from seven collinear starts."], "caution": "Some of these results are doubtful; see the notes after them.", "values": {"magnetic_order": "ferromagnetic", "kind_of_order_is_decided_in_this_method": false, "net_moment_μB_per_formula_unit": 0.21, "magnetisation_T": 0.022, "site_moments_μB": {"Sc2": 0.09}, "spin_polarisation_at_fermi_level_percent": -8}, "structure": {"cell": {"a": 3.271, "b": 4.373, "c": 7.523}, "sites": [["Sc", "1a", 0, 0, 0], ["Sc", "1b", 0, 0.5, 0.4927], ["Au", "1c", 0.5, 0, 0.6634], ["Ga", "1c", 0.5, 0, 0.3269], ["Ga", "1d", 0.5, 0.5, 0.163], ["Ga", "1d", 0.5, 0.5, 0.8323]], "relaxed_in": "r²SCAN", "starting_structure": "a guess, made by putting other elements into another crystal's structure, and relaxing or resizing it with learned potentials"}, "ground_state": {"method": "r²SCAN", "program": "dft", "energy_above_hull_meV_per_atom": 32}, "notes_on_the_results": {"notes": ["Its moments are too faint for the states to be ranked, so the kind of order isn't decided.", "The polarisation is averaged over about 0.1 eV, and is negative since it favours the minority spin.", "The crystal lies 32 meV per atom above another structure of this formula, one built by analogy with a form of Lu₂CuGa₃, in space group P3m1.", "DFT often gives a metal weak moments that the real one lacks, so this one's may not be real.", "Its states at the Fermi level have no value with spin–orbit coupling, since the ground state and the further runs with it and without it don't all have the same net moment, which may or may not be the coupling's doing."]}}